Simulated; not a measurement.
{"formula": "Ca2Ni7GaP3", "space_group": "I-4m2", "property": "Bader charges", "method": {"name": "r²SCAN, with Bader's analysis of the density", "program": "our DFT code", "known_error": "In our tests on over 100 crystals, our DFT code's and VASP's mean charges of an element differed by 0.01 e in the median, and by about 0.3 e at most, in perchlorates, where our DFT code's match a calculation with all the electrons."}, "notes": ["Sites are numbered by element in the order of the structure's list, and are given only where an element's atoms differ by 0.05 e or more.", "A Bader charge is not an oxidation state: in a salt it's usually smaller, and in an alloy it also counts how the atoms share the space.", "Our own script averages the atoms' charges, and gives any maximum of the density on a bond between two like atoms of a non-metal or metalloid to those atoms.", "Electrons between the atoms, as in an electride, count as an atom's unless the density has a maximum there."], "structure": {"cell": {"a": 3.883, "c": 23.681}, "sites": [["Ca", "4e", 0, 0, 0.3397], ["Ni", "2a", 0, 0, 0], ["Ni", "4e", 0, 0, 0.2083], ["Ni", "4f", 0, 0.5, 0.0637], ["Ni", "4f", 0, 0.5, 0.5644], ["Ga", "2b", 0, 0, 0.5], ["P", "2c", 0, 0.5, 0.25], ["P", "4e", 0, 0, 0.1138]], "relaxed_in": "r²SCAN", "starting_structure": "a guess, made by putting other elements into a structure that a learned potential had relaxed, and scaling its cell"}, "values": {"mean_charges_e": {"Ca": 1.38, "Ni": -0.1, "Ga": 0.37, "P": -0.82}, "charges_of_unlike_sites_e": {"Ni1": -0.04, "Ni2": -0.15, "Ni3": -0.08, "Ni4": -0.08, "P1": -0.91, "P2": -0.78}, "mean_basin_volumes_Å3": {"Ca": 12.0, "Ni": 12.8, "Ga": 11.8, "P": 17.7}}, "ground_state": {"method": "r²SCAN", "program": "our DFT code", "energy_above_hull_meV_per_atom": 4, "magnetic_order": "none"}, "run_times": {"this_property": ["Our DFT code, r²SCAN single point with Bader charges (13 atoms, 675 k-points): 79 s on 4 vCPUs (AMD EPYC)."]}}